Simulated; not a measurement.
{"formula": "Rb2AuTaSe4", "space_group": "Fddd", "property": "Bader charges", "method": {"name": "r²SCAN+rVV10, with Bader's analysis of the density", "program": "our DFT code", "known_error": "In our tests on over 100 crystals, our DFT code's and VASP's mean charges of an element differed by 0.01 e in the median, and by about 0.3 e at most, in perchlorates, where our DFT code's match a calculation with all the electrons."}, "notes": ["A Bader charge is not an oxidation state: in a salt it's usually smaller, and in an alloy it also counts how the atoms share the space.", "Our own script averages the atoms' charges, and gives any maximum of the density on a bond between two like atoms of a non-metal or metalloid to those atoms.", "The values leave out spin–orbit coupling.", "The remaining notes are on the crystal's structure and ground state.", "The gap in r²SCAN+rVV10 is typically 20 to 30% too narrow, by our tests."], "values": {"mean_charges_e": {"Rb": 0.82, "Au": -0.13, "Ta": 1.77, "Se": -0.82}, "mean_basin_volumes_Å3": {"Rb": 28.8, "Au": 26.5, "Ta": 15.3, "Se": 37.5}}, "structure": {"origin_choice": 2, "cell": {"a": 5.951, "b": 13.871, "c": 24.196}, "sites": [["Rb", "16g", 0.125, 0.125, 0.4427], ["Au", "8a", 0.125, 0.125, 0.125], ["Ta", "8b", 0.125, 0.125, 0.625], ["Se", "32h", 0.0977, 0.2713, 0.934]], "relaxed_in": "r²SCAN+rVV10", "starting_structure": "a guess, made by putting other elements into another crystal's structure, and relaxing or resizing it with learned potentials"}, "ground_state": {"method": "r²SCAN+rVV10", "program": "our DFT code", "energy_above_hull_meV_per_atom": 3, "magnetic_order": "none"}, "run_times": {"this_property": ["Our DFT code, r²SCAN+rVV10 single point with Bader charges (16 atoms, 80 k-points): 32 s on 16 vCPUs (Intel Xeon)."]}}